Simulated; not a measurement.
{"formula": "Tc2O3F2", "space_group": "P-1", "property": "orbital make-up of the electronic states", "method": {"name": "r²SCAN, with Löwdin's projections of the states", "program": "our DFT code", "known_error": "In our tests on 61 crystals, our DFT code and VASP agreed within 0.05 eV on a centre and 1 point on a share nine times in ten, but another choice of orbitals often changes a share by 10 to 60% of itself, and typically moves a centre by 0.1 eV, or by 0.3 for an early metal's d and 0.7 for a metal's p."}, "notes": ["Our DFT code projects the states on free atoms' orbitals, made orthogonal by Löwdin's method, and our own script averages over energy, so counts and shares are approximate.", "A shell's centre is the mean energy of the middle 80% of its filled states, over all its element's atoms, and its marks are the means around their 10% and 90% points. Its count includes its share of the bonds, so a formally empty shell has one too.", "What a shell has below the lowest energy that is counted, as in the 2s bands of N, O and F, is left out, so its count can be short.", "Energies are from the valence-band top, and states are counted down to −12 eV. A shell may have gaps between its marks, so its centre is a mean and needn't be a level. Weight in a distant band can pull a mark far out, and the centre too.", "The shares of the highest filled and the lowest empty state are means over any states that are degenerate with them. Those within 0.3 eV can differ, since a flatter band nearby can outweigh that state.", "The rest of the states lies in shells that aren't named, such as most elements' outer s, or in no orbital, as between the atoms. Most metals' empty p shells aren't projected on, so their neighbours' counts and shares take in part of that weight.", "The remaining notes are on the crystal's structure and ground state.", "A non-collinear magnetic order, of which none was calculated, may be lower.", "r²SCAN can choose the wrong magnetic order, or give one to a crystal that really has none."], "caution": "The crystal's structure or ground state is in some doubt; see the notes after the results.", "structure": {"cell": {"a": 4.903, "b": 5.47, "c": 6.702, "alpha": 103.04, "beta": 110.28, "gamma": 91.47}, "sites": [["Tc", "2i", 0.0804, 0.1764, 0.1799], ["Tc", "2i", 0.3925, 0.2896, 0.7944], ["O", "2i", 0.1672, -0.0172, 0.7225], ["O", "2i", 0.2359, 0.8565, 0.1102], ["O", "2i", 0.3721, 0.3633, 0.0866], ["F", "2i", 0.028, 0.4763, 0.7052], ["F", "2i", 0.3994, 0.2519, 0.4837]], "relaxed_in": "r²SCAN", "starting_structure": "a guess, made by putting other elements into another crystal's structure, and relaxing or resizing it with learned potentials"}, "values": {"filled_shells": {"Tc 4d": {"electrons_per_atom": 4.8, "centre_eV": -3.83, "lower_mark_eV": -7.6, "upper_mark_eV": -0.5}, "O 2p": {"electrons_per_atom": 4.8, "centre_eV": -4.82, "lower_mark_eV": -7.4, "upper_mark_eV": -2.0}, "F 2p": {"electrons_per_atom": 5.6, "centre_eV": -5.79, "lower_mark_eV": -7.7, "upper_mark_eV": -3.9}}, "shares_within_0.3_eV_of_the_valence_band_top_percent": {"Tc 4d": 63, "O 2p": 32, "F 2p": 3, "the rest": 2}, "shares_within_0.3_eV_of_the_conduction_band_bottom_percent": {"Tc 4d": 83, "O 2p": 12, "F 2p": 2, "the rest": 3}, "shares_of_the_highest_filled_state_percent": {"Tc 4d": 60, "O 2p": 34, "F 2p": 3, "the rest": 3}, "shares_of_the_lowest_empty_state_percent": {"Tc 4d": 86, "O 2p": 8, "F 2p": 2, "the rest": 4}}, "ground_state": {"method": "r²SCAN", "program": "our DFT code", "energy_above_hull_meV_per_atom": 19, "magnetic_order": "antiferromagnetic"}, "notes_on_the_results": {"notes": ["The remaining notes are on the crystal's structure and ground state.", "Without a U, the gap in r²SCAN of a compound with moments on an open d shell can be several times too narrow."]}, "run_times": {"this_property": ["Our DFT code, r²SCAN single point with density of states (28 atoms, 108 k-points, 660-point k-mesh for the density of states, spin-polarised): 3.0 min on 16 vCPUs (Intel Xeon)."]}}